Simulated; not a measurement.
{"material": "Fm-3m MgSe(100) on P6₃mc ZnO(11-20)", "family": "junctions of semiconductors and insulators", "design": {"substrate": "ZnO", "film": "MgSe", "fit": 1}, "method": "One abrupt interface between two stoichiometric slabs in vacuum, at 0 K, with the film strained to the substrate. Each crystal was relaxed beforehand in r²SCAN+rVV10 in VASP. The learned potential PET-MAD ranked its faces and endings, and with D3 chose the arrangement, and but for a ferromagnet set the film's thinning and inner displacements and each slab's far face, which DFT holds as they are. r²SCAN+rVV10 in our DFT code (PAW, 480 eV, dipole correction) relaxed up to 6 Å on each side of the interface, and the same atoms of each slab alone, for up to three pairs of endings. The values are those of the pair with the highest work of separation less what its two cuts cost in the potential. Band edges are those of the unstrained bulk crystals in HSE06, plus any spin–orbit shift from r²SCAN in VASP, lined up by the atoms' potentials in each slab's middle, and followed to the interface along any field there.", "check_against_measurements": {"summary": "The valence offsets were compared with published measurements on 103 pairs, whatever face was measured, and the conduction offsets on 40, many of them derived from measured gaps. They were 0.91 and 0.93 eV off (root mean square). Half of the valence offsets were within 0.38 eV, but 19 missed by over 1 eV, and the worst by 3.9 eV. Sorted afterwards, those with a face that is said to be made neutral by a partly filled plane, or with a warning of a field, did no better than predicting no change, and those with a gap of over 6 eV were about 1.2 eV off. The work and the dipole are unchecked. About a fifth of the library was added after this comparison: most of its magnets, ordered alloys and semimetals, every crystal of over 24 atoms, and those with Pr, Nd or a noble gas.", "properties": {"valence offset": {"bar": "missed, with a mean error in a change of 0.92 eV, against a bar of 0.35 and 1.76 for predicting no change", "least_change_taken_as_resolved": "0.95 eV"}, "conduction offset": {"bar": "missed, with a mean error in a change of 0.70 eV, against a bar of 0.35 and 1.42 for predicting no change", "least_change_taken_as_resolved": "0.95 eV"}}}, "known_limit": "Our DFT code often warns that a k-mesh, which is shifted off Γ, lacks the crystal's symmetry. For 107 bulk crystals with that warning, the HSE06 gaps were within 0.1 eV of VASP's. Its effect on the slabs is untested.", "warnings": ["Nothing tests whether the two crystals would react, or whether this interface could be grown. Other faces, endings or oxygen contents can give very different values."], "substrate": {"formula": "ZnO", "space_group": "P6_3mc", "lattice_lengths_A": [3.232, 3.232, 5.202], "face": "(11-20)", "cells_in_the_ending": 1, "outer_planes_before_relaxing": "Zn₂O₂, Zn₂O₂ at 1.6 Å", "hse06_gap_eV": 2.52, "spin_orbit_coupling_included": true, "bare_ionisation_energy_eV": 7.15, "bare_electron_affinity_eV": 4.63}, "film": {"formula": "MgSe", "space_group": "Fm-3m", "lattice_lengths_A": [5.451, 5.451, 5.451], "face": "(100)", "cells_in_the_ending": 1, "outer_planes_before_relaxing": "MgSe, MgSe at 2.7 Å", "hse06_gap_eV": 2.54, "spin_orbit_coupling_included": true, "bare_ionisation_energy_eV": 5.53, "bare_electron_affinity_eV": 2.99}, "fit": "2 cells of MgSe(100) on 1 of ZnO(11-20), with [010] along [0001], in 29.1 Å² and 84 atoms; the film is strained by +2.7% and −4.6% in the plane and +0.9% along its normal", "values": {"valence_offset_eV": 1.28, "conduction_offset_eV": 1.29, "work_of_separation_J_per_m2": 1.92, "shortest_distance_across_A": 2.03, "interface_dipole_eV": -0.34, "alignment": "staggered (type II), with the lower conduction edge in ZnO and the higher valence edge in MgSe"}, "standard_errors": {}, "definitions": {"valence_offset_eV": "The film's valence edge less the substrate's.", "conduction_offset_eV": "The film's conduction edge less the substrate's.", "work_of_separation_J_per_m2": "The energy to part the interface into two relaxed slabs, with the film still strained.", "shortest_distance_across_A": "The shortest distance between an atom of the substrate and one of the film.", "interface_dipole_eV": "How far joining raises the film's levels against the substrate's, from where a common vacuum level puts them."}, "search": ["the learned potential PET-MAD, with D3's dispersion, relaxed 32 placings, and has a work of separation of 1.98 J/m² for this one", "ZnO ends, before relaxing and in one cell of its face, in Zn₂O₂, Zn₂O₂ at 1.6 Å", "MgSe ends, before relaxing and in one cell of its face, in MgSe, MgSe at 2.7 Å"], "other_endings": [], "bonding": "shortest distance across 2.03 Å (Mg–O, the film's atom first); contacts within 1.17 times their covalent radii and 0.7 Å of both atoms' shortest: Mg–O 6.9 per nm² at 2.03 Å, Se–Zn 6.9 per nm² at 2.43 Å", "structure": {"cell_A": [[5.202, 0.0, 0.0], [0.0, 5.598, 0.0], [0.0, 0.0, 53.76]], "symbols": "Zn Zn O O Zn Zn O O Zn Zn O O Zn Zn O O Zn Zn O O Zn Zn O O Zn Zn O O Zn Zn O O Zn Zn O O Zn Zn O O Zn Zn O O Zn Zn O O Zn Zn O O Zn Zn O O Mg Se Mg Se Mg Se Mg Se Mg Se Mg Se Mg Se Mg Se Mg Se Mg Se Mg Se Mg Se Mg Se Mg Se", "substrate_atoms": 56, "positions_from_the_learned_potential_A": [[5.06, 0.71, 7.28], [2.47, 4.9, 7.28], [3.24, 0.98, 7.04], [0.64, 4.63, 7.04], [5.2, 3.69, 8.61], [2.6, 1.91, 8.61], [3.23, 3.76, 8.66], [0.63, 1.84, 8.66], [5.19, 0.92, 10.29], [2.59, 4.68, 10.29], [3.22, 0.95, 10.25], [0.62, 4.65, 10.26], [0.0, 3.73, 11.88], [2.6, 1.87, 11.88], [3.23, 3.73, 11.88], [0.63, 1.87, 11.88], [0.0, 0.93, 13.49], [2.6, 4.66, 13.49], [3.23, 0.93, 13.49], [0.63, 4.66, 13.49], [0.0, 3.73, 15.11], [2.6, 1.87, 15.11], [3.23, 3.73, 15.11], [0.63, 1.87, 15.11], [0.0, 0.93, 16.73], [2.6, 4.66, 16.73], [3.23, 0.93, 16.73], [0.63, 4.66, 16.73], [0.0, 3.73, 18.34], [2.6, 1.87, 18.34], [3.23, 3.73, 18.34], [0.63, 1.87, 18.34], [0.0, 0.93, 19.96], [2.6, 4.66, 19.96], [3.23, 0.93, 19.96], [0.63, 4.66, 19.96], [0.0, 3.73, 21.57], [2.6, 1.87, 21.57], [3.23, 3.73, 21.57], [0.63, 1.87, 21.57], [0.0, 0.93, 23.18], [2.6, 4.67, 23.18], [3.23, 0.93, 23.18], [0.63, 4.66, 23.19], [5.19, 3.71, 24.77], [2.59, 1.88, 24.77], [3.22, 3.74, 24.81], [0.62, 1.85, 24.81], [0.0, 0.9, 26.42], [2.6, 4.69, 26.42], [3.23, 0.95, 26.39], [0.63, 4.64, 26.39], [5.2, 3.65, 27.92], [2.6, 1.93, 27.92], [3.23, 3.8, 28.03], [0.63, 1.79, 28.03], [3.09, 4.2, 46.5], [0.49, 4.19, 46.72], [0.49, 4.2, 43.97], [3.09, 4.19, 43.86], [3.09, 4.19, 41.15], [0.49, 4.19, 41.15], [0.49, 4.19, 38.4], [3.09, 4.19, 38.4], [3.09, 4.19, 35.65], [0.49, 4.19, 35.65], [0.48, 4.19, 32.95], [3.09, 4.19, 32.9], [0.51, 1.39, 30.01], [0.53, 4.27, 30.22], [0.49, 1.4, 46.5], [3.09, 1.39, 46.72], [3.09, 1.4, 43.97], [0.49, 1.39, 43.86], [0.49, 1.4, 41.15], [3.09, 1.4, 41.15], [3.09, 1.4, 38.4], [0.49, 1.4, 38.4], [0.49, 1.4, 35.65], [3.09, 1.4, 35.65], [3.08, 1.4, 32.94], [0.48, 1.4, 32.9], [3.11, 4.2, 30.01], [3.14, 1.31, 30.22]], "relaxed_positions_A": [[5.06, 0.71, 7.28], [2.47, 4.9, 7.28], [3.24, 0.98, 7.04], [0.64, 4.63, 7.04], [5.2, 3.69, 8.61], [2.6, 1.91, 8.61], [3.23, 3.76, 8.66], [0.63, 1.84, 8.66], [5.19, 0.92, 10.29], [2.59, 4.68, 10.29], [3.22, 0.95, 10.25], [0.62, 4.65, 10.26], [0.0, 3.73, 11.88], [2.6, 1.87, 11.88], [3.23, 3.73, 11.88], [0.63, 1.87, 11.88], [0.0, 0.93, 13.49], [2.6, 4.66, 13.49], [3.23, 0.93, 13.49], [0.63, 4.66, 13.49], [0.0, 3.73, 15.11], [2.6, 1.87, 15.11], [3.23, 3.73, 15.11], [0.63, 1.87, 15.11], [0.0, 0.93, 16.73], [2.6, 4.66, 16.73], [3.23, 0.93, 16.73], [0.63, 4.66, 16.73], [0.0, 3.73, 18.34], [2.6, 1.87, 18.34], [3.23, 3.73, 18.34], [0.63, 1.87, 18.34], [0.0, 0.93, 19.96], [2.6, 4.66, 19.96], [3.23, 0.93, 19.96], [0.63, 4.66, 19.96], [0.0, 3.73, 21.57], [2.6, 1.87, 21.57], [3.23, 3.73, 21.57], [0.63, 1.87, 21.57], [0.0, 0.93, 23.19], [2.6, 4.67, 23.19], [3.23, 0.93, 23.18], [0.63, 4.66, 23.18], [5.2, 3.71, 24.78], [2.59, 1.88, 24.78], [3.22, 3.74, 24.8], [0.62, 1.85, 24.8], [0.01, 0.9, 26.43], [2.61, 4.69, 26.44], [3.24, 0.95, 26.38], [0.64, 4.64, 26.38], [5.21, 3.66, 27.93], [2.61, 1.93, 27.93], [3.24, 3.79, 28.03], [0.64, 1.8, 28.03], [3.09, 4.2, 46.52], [0.49, 4.19, 46.75], [0.49, 4.2, 43.99], [3.09, 4.19, 43.88], [3.09, 4.19, 41.17], [0.49, 4.19, 41.17], [0.49, 4.19, 38.42], [3.09, 4.19, 38.42], [3.09, 4.19, 35.67], [0.49, 4.19, 35.67], [0.48, 4.19, 32.97], [3.09, 4.19, 32.89], [0.51, 1.39, 30.01], [0.54, 4.28, 30.22], [0.49, 1.4, 46.52], [3.09, 1.39, 46.75], [3.09, 1.4, 43.99], [0.49, 1.39, 43.88], [0.49, 1.39, 41.17], [3.09, 1.39, 41.17], [3.09, 1.39, 38.42], [0.49, 1.39, 38.42], [0.49, 1.39, 35.67], [3.09, 1.39, 35.67], [3.08, 1.4, 32.97], [0.48, 1.4, 32.89], [3.11, 4.2, 30.01], [3.14, 1.31, 30.22]], "largest_force_eV_per_A": 0.078}, "run_times": ["structure search with the learned potential PET-MAD and D3 (84 atoms): 151 s on 16 vCPUs (AMD EPYC).", "r²SCAN+rVV10 potentials and edges of a bulk crystal in our DFT code, 2 runs (2 to 4 atoms): 4 to 5 s each on 16 vCPUs (AMD EPYC).", "HSE06 band edges of a bulk crystal in our DFT code, 2 runs (2 to 4 atoms): 6 to 13 s each on 16 vCPUs (AMD EPYC, Intel Xeon).", "r²SCAN+rVV10 relaxation of a slab in our DFT code, 3 runs (28 to 84 atoms): 25 to 130 s each on 16 vCPUs (AMD EPYC, Intel Xeon).", "r²SCAN+rVV10 single point of a slab in our DFT code, 3 runs (28 to 84 atoms): 12 to 69 s each on 16 vCPUs (AMD EPYC)."]}